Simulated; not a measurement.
{"reaction": "SiH(CH2CH3)2(CH3) + Zn(C2H5)2 → SiH(CH2CH3)3 + Zn(C2H5)(CH3)", "what": "Exchange of ligands in the gas: CH3 on Si changes places with C2H5 on the Zn of Zn(C2H5)2.", "about": "One reaction of two uncharged molecules in the gas. The first is a precursor for atomic layer or chemical vapour deposition, a fragment of one or the product of its earlier exchanges, and the other a co-reactant, etchant, by-product or radical that it may meet. Such reactions run where doses overlap, and are only analogues of those on a surface. The reaction was listed by rule, so the same pair may react faster in another way, and its molecules may never have been made. Each is taken as a monomer, though some, such as BH3 and many of Al's, dimerise. Formulas show which atoms are joined, and no multiple bonds.", "method": {"program": "PySCF 2.15.1, in Gaussian basis sets with density fitting. Elements beyond Kr have scalar-relativistic core potentials, and lighter ones no relativity.", "search": "The learned potential OrbMol-v2 searched each molecule's shapes, conformers and spins. It sought the path from random guesses with the bonds half made, and by drawing the free molecules together, and followed each saddle down on both sides. Isomers of one complex are taken to interconvert freely.", "structures": "The lowest few forms of each molecule and the lowest path's saddles were relaxed in ωB97X-D3(BJ), in def2-TZVP with def2-SVP on C and H. So were that path's intermediates, and the reactants' complex and the deepest one where the potential binds them by over 34 kJ/mol, in one whole spin. That functional also gave the harmonic vibrations (by finite differences), the dipoles, the Mayer bond orders and the Hirshfeld charges, whose free atoms are spherical, spin-restricted Hartree–Fock ones.", "energies": "Single points on those structures in def2-TZVPD, with no counterpoise correction. ωB97M-V is the main method, and each molecule has the spin that is lowest in it. Open shells are unrestricted, and so is a singlet saddle, pair's complex or molecule with a partly filled d shell, where ωB97X-D3(BJ) finds that lower. Those states were tested for stability only in that functional, from which the others start. The d⁰ molecules of Cr, Ru and Os were tested too, unless a doubt says otherwise, but are taken as open shells only where all four functionals prefer that by 8 kJ/mol or more, since exact exchange favours it. Other singlet molecules are restricted and untested. r²SCAN has no exact exchange, and usually puts barriers too low. Spin–orbit coupling is left out, but for the levels of free O, OH and halogen atoms, which are from separate first-order PBE0 runs in our DFT code.", "CCSD(T)": "On restricted Hartree–Fock orbitals with a frozen core, in def2-TZVPP, plus MP2's change on going to def2-QZVPP. It isn't extrapolated to a complete basis. Transition metals' outer s and p shells, and the d shells of Ga to Br and In to I, are correlated in these valence bases with no counterpoise correction, which overbinds their saddles and complexes (by up to 26 kJ/mol, or 39%, in a few tests in MP2).", "thermal_terms": "Ideal gases at 1 bar, of rigid rotors with unscaled harmonic vibrations, each in one conformer. The entropy of modes under about 100 cm⁻¹ is damped by Grimme's formula. All the methods share these terms.", "rates": "Transition-state theory from the free reactants over each saddle, with Eckart's tunnelling. That is in series with their meeting, as hard spheres 5 Å across, and with the products' parting, by detailed balance with such a meeting (or for a single product, with its falling apart at kT/h). They're forward rates, in the limit of high pressure, with any complex in a steady state. An error of 10 kJ/mol changes one eightfold at 300 °C. The shared entropies' error can be tenfold too, and isn't in the spread."}, "known_errors": ["Against measurements on small molecules, ωB97M-V missed three of our five marks. Its reaction enthalpies are off by 7 kJ/mol on average (8%) in 27 cases with no transition metal, which passed, and by 20 (24%) in 14 with one, which missed. Its 16 rates of abstraction are off threefold on average, which passed. Its 12 other rates are off twentyfold, and their changes between like cases by 106%, which missed. The worst are its only two of transition metals: Ti(NMe2)4 with NH3 is ten million times too slow, for no known reason, and Fe(CO)4 with H2, which changes spin, 20,000 times too fast. Its 20 activation energies are off by 7 kJ/mol (42%), which missed. In that order CCSD(T), which lacks that Ti case, is off by 6%, 16%, elevenfold, eightfold and 21%. Four more cases have no calculated rate. Nearly all the rates are of silanes and germanes, and none is of Mo, W, Ru, Rh or Ir, nor of an exchange between centres, a silylation, an addition to an oxo or a transfer of O.", "In 47 random cases with a rate, most of them small, a separate search from other random starts gave one over ten times higher in 1 (2%), by 300,000 times, and over ten times lower in 2.", "DFT refines only the potential's lowest saddle for a stage, unless that fails. "], "molecules": {"SiH(CH2CH3)2(CH3)": {"spin": "singlet", "reacting_bonds": ["Si–C 1.87 Å, order 1.13"], "charges_e": ["Si +0.35"], "dipole_D": 0.62, "symmetry_number": 1}, "Zn(C2H5)2": {"spin": "singlet", "reacting_bonds": ["Zn–C 1.96 Å, order 0.97"], "charges_e": ["Zn +0.48"], "dipole_D": 0.13, "symmetry_number": 2}, "SiH(CH2CH3)3": {"spin": "singlet", "reacting_bonds": ["Si–C 1.88 Å, order 1.08"], "charges_e": ["Si +0.34"], "dipole_D": 0.62, "symmetry_number": 1}, "Zn(C2H5)(CH3)": {"spin": "singlet", "reacting_bonds": ["Zn–C 1.94 Å, order 1.01"], "charges_e": ["Zn +0.48"], "dipole_D": 0.09, "symmetry_number": 1}}, "reaction_enthalpy_at_298_K_kJ_mol": {"ωB97M-V": -10.5, "PW6B95-D3(BJ)": -9.1, "PBE0-D3(BJ)": -9.3, "r²SCAN-D4": -8.5, "CCSD(T)": -8.2, "range": "2.3 kJ/mol, 25% of their mean size", "signs": "agree"}, "of_which_zero_point_kJ_mol": -0.5, "reaction_entropy_at_298_K_J_mol_K": -6.4, "ωB97M-V_reaction_free_energy_at_1_bar_kJ_mol": {"100 °C": -8.0, "200 °C": -7.1, "300 °C": -6.3, "400 °C": -5.4}, "paths": [{"whole_spin": "singlet", "tries": 224, "path": "The lowest found. A lower one may exist.", "stages": [{"saddle_between": "the reactants' complex and the products' complex, by descents on the potential, whose saddle is like this one", "imaginary_mode_cm-1": "254i", "enthalpy_over_the_free_reactants_at_298_K_kJ_mol": {"ωB97M-V": 177.9, "PW6B95-D3(BJ)": 168.9, "PBE0-D3(BJ)": 171.0, "r²SCAN-D4": 168.3, "range": "9.6 kJ/mol, 6% of their mean size", "signs": "agree"}, "of_which_zero_point_kJ_mol": 3.7, "entropy_at_298_K_J_mol_K": -214.8, "parting": ["Si–C 2.15 Å, order 0.64", "Zn–C 2.13 Å, order 0.51"], "forming": ["Si–C 2.20 Å, order 0.58", "Zn–C 2.23 Å, order 0.43"], "other_bonds_between_the_two": ["Si–Zn 2.43 Å, order 0.26"], "charge_on_the_first_reactants_atoms_e": -0.14, "structure_Å": "C 0.00 0.00 0.00; H 1.00 -0.29 0.37; H 0.15 0.80 -0.74; H -0.42 -0.86 -0.54; C -0.92 0.43 1.15; H -0.49 1.29 1.69; H -0.96 -0.37 1.91; Si -2.79 0.66 0.78; H -3.28 0.59 2.21; C -2.72 1.18 -1.31; H -2.20 0.37 -1.82; H -3.80 1.08 -1.48; H -2.46 2.10 -1.89; C -3.59 -0.98 0.24; H -3.08 -1.38 -0.65; H -4.62 -0.77 -0.08; C -3.59 -2.02 1.37; H -4.11 -1.64 2.26; H -4.08 -2.96 1.07; H -2.56 -2.27 1.69; Zn -1.70 2.68 -0.01; C -3.54 2.70 1.07; H -4.50 2.18 0.92; H -3.65 3.53 0.33; C -3.44 3.27 2.48; H -3.27 2.46 3.21; H -2.59 3.97 2.57; H -4.34 3.81 2.79; C -0.15 3.85 -0.26; H -0.49 4.89 -0.23; H 0.26 3.69 -1.27; C 0.97 3.64 0.78; H 0.61 3.81 1.81; H 1.82 4.33 0.62; H 1.37 2.62 0.75"}]}], "rates": {"°C": [100, 200, 300, 400], "log10_rate_constant_cm3_per_molecule_and_s": {"ωB97M-V": [-42.6, -37.1, -33.6, -31.1], "PW6B95-D3(BJ)": [-41.3, -36.2, -32.8, -30.4], "PBE0-D3(BJ)": [-41.6, -36.4, -33.0, -30.5], "r²SCAN-D4": [-41.2, -36.1, -32.7, -30.3], "range": [1.4, 1.0, 0.9, 0.8]}, "ωB97M-V_log10_chance_per_collision": [-33.0, -27.7, -24.2, -21.7], "ωB97M-V_limited_at_300_°C_by": "a saddle", "ωB97M-V_tunnelling_factor_at_the_highest_saddle": [1.0, 1.0, 1.0, 1.0]}, "run_times": ["search over shapes, conformers and spins, with the learned potential OrbMol-v2, 4 runs (12 to 23 atoms): 16 to 55 s each on 4 vCPUs (AMD EPYC, Intel Xeon).", "ωB97X-D3(BJ) relaxations and vibrations, and single points in four functionals, in PySCF, 3 runs (15 to 23 atoms): 303 to 872 s each on 8 vCPUs (AMD EPYC, Intel Xeon).", "ωB97X-D3(BJ) relaxations and vibrations, and single points in four functionals, in PySCF (12 atoms): 303 s on 4 vCPUs (Intel Xeon).", "search for a reaction's path, with the learned potential OrbMol-v2, 2 runs (35 atoms): 1,819 to 2,204 s each on 16 vCPUs (AMD EPYC).", "ωB97X-D3(BJ) saddle search and vibrations, and single points in four functionals, in PySCF (35 atoms): 7,643 s on 16 vCPUs (AMD EPYC).", "CCSD(T) in a triple-zeta basis, and MP2 in that and a quadruple-zeta one, in PySCF, 2 runs (15 to 20 atoms): 1,568 to 1,821 s each on 16 vCPUs (AMD EPYC).", "CCSD(T) in a triple-zeta basis, and MP2 in that and a quadruple-zeta one, in PySCF (23 atoms): 4,582 s on 32 vCPUs (AMD EPYC).", "CCSD(T) in a triple-zeta basis, and MP2 in that and a quadruple-zeta one, in PySCF (12 atoms): 575 s on 8 vCPUs (AMD EPYC)."]}